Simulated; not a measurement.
{"series": "Adsorption of compounds of Al on a free monolayer of WSe₂, beyond DFT", "what_changes": "the ligands", "about": "These values are gathered from the members' own records, and the series may have further members that aren't given here. A pair of members is compared in the methods that have both. The methods disagree on it if two put it in opposite orders, each by more than any stated margin, and it's otherwise too close to tell if one is within that margin. Signs are counted likewise. A percentage is null where the mean size is within the margin. Agreement between methods doesn't show that they're right.", "quantities": [{"quantity": "adsorption energy, in eV", "methods_and_checks": ["Plane-wave PAW DFT, with one adsorbate in a periodic slab's cell. A learned potential proposed the poses, r²SCAN+rVV10 relaxed the best, and the other functionals took its lowest structure, which they relaxed again on metals and left as it was elsewhere, so another form may be lower in them. Each value is for the lowest structure found in which the adsorbate stays whole, counted from the clean slab and the free adsorbate, and is negative for binding. A member that reacted in every start, or in effect in its lowest structure, is missing. Reactions weren't searched for and no barrier was calculated, so a member with no remark on a lower product may be only metastable too. Members can also differ in their cell, as each one's coverage shows, and unlike surfaces in their slab's thickness and in how fully they're ended. The methods beyond DFT are single points on r²SCAN+rVV10's structures. The RPA takes the whole slab and PBEsol's orbitals, and rSE adds renormalised single excitations. A CCSD(T)-corrected value is RPA+rSE's on the slab, or failing that r²SCAN+rVV10's, plus CCSD(T)'s difference from it on a capped cluster."], "members": [{"member": "AlCl3", "note": "0.7 per nm²; Al bonded to the surface's Se at 2.67 Å; counted from the monomer, though its vapour can be largely dimers; in r²SCAN+rVV10 its class is unchecked against measurements; in RPA+rSE its class is unchecked against measurements", "RPA+rSE": -0.75, "RPA": -0.61, "r²SCAN+rVV10": -0.76, "rev-vdW-DF2": -0.69, "RPBE-D3": -0.86, "HSE06-D3": -1.15, "ωB97M-V": -0.82}, {"member": "AlMe2Cl", "note": "0.7 per nm²; Al partly bonded to the surface's Se at 2.90 Å; counted from the monomer, though its vapour can be largely dimers; in r²SCAN+rVV10 its class is unchecked against measurements; in RPA+rSE its class is unchecked against measurements", "RPA+rSE": -0.56, "RPA": -0.45, "r²SCAN+rVV10": -0.57, "rev-vdW-DF2": -0.52, "RPBE-D3": -0.67, "HSE06-D3": -0.9, "ωB97M-V": -0.65}, {"member": "AlMe3", "note": "0.7 per nm²; Al partly bonded to the surface's Se at 2.97 Å; counted from the monomer, though its vapour can be largely dimers; in r²SCAN+rVV10 its class is unchecked against measurements; in RPA+rSE its class is unchecked against measurements", "RPA+rSE": -0.52, "RPA": -0.41, "r²SCAN+rVV10": -0.54, "rev-vdW-DF2": -0.49, "RPBE-D3": -0.63, "HSE06-D3": -0.83, "ωB97M-V": -0.62}], "agreement": {"margin": 0.05, "all methods": {"on_each_member's_sign": {"agree": 3, "disagree": 0}, "on_each_pair's_order": {"agree": 2, "disagree": 0, "too_close_to_tell": 1}}, "RPA against RPA+rSE": {"on_each_member's_sign": {"agree": 3, "disagree": 0}, "on_each_pair's_order": {"agree": 2, "disagree": 0, "too_close_to_tell": 1}, "mean_difference": 0.12, "mean_absolute_difference_as_percent_of_the_mean_size": 19.7, "mean_absolute_difference_in_changes_between_members_as_percent_of_their_mean_size": 13.0}, "r²SCAN+rVV10 against RPA+rSE": {"on_each_member's_sign": {"agree": 3, "disagree": 0}, "on_each_pair's_order": {"agree": 2, "disagree": 0, "too_close_to_tell": 1}, "mean_difference": -0.0133, "mean_absolute_difference_as_percent_of_the_mean_size": 2.2, "mean_absolute_difference_in_changes_between_members_as_percent_of_their_mean_size": 4.3}, "rev-vdW-DF2 against RPA+rSE": {"on_each_member's_sign": {"agree": 3, "disagree": 0}, "on_each_pair's_order": {"agree": 2, "disagree": 0, "too_close_to_tell": 1}, "mean_difference": 0.0433, "mean_absolute_difference_as_percent_of_the_mean_size": 7.1, "mean_absolute_difference_in_changes_between_members_as_percent_of_their_mean_size": 13.0}, "RPBE-D3 against RPA+rSE": {"on_each_member's_sign": {"agree": 3, "disagree": 0}, "on_each_pair's_order": {"agree": 2, "disagree": 0, "too_close_to_tell": 1}, "mean_difference": -0.11, "mean_absolute_difference_as_percent_of_the_mean_size": 18.0, "mean_absolute_difference_in_changes_between_members_as_percent_of_their_mean_size": 0.0}, "HSE06-D3 against RPA+rSE": {"on_each_member's_sign": {"agree": 3, "disagree": 0}, "on_each_pair's_order": {"agree": 2, "disagree": 0, "too_close_to_tell": 1}, "mean_difference": -0.35, "mean_absolute_difference_as_percent_of_the_mean_size": 57.4, "mean_absolute_difference_in_changes_between_members_as_percent_of_their_mean_size": 39.1}, "ωB97M-V against RPA+rSE": {"on_each_member's_sign": {"agree": 3, "disagree": 0}, "on_each_pair's_order": {"agree": 2, "disagree": 0, "too_close_to_tell": 1}, "mean_difference": -0.0867, "mean_absolute_difference_as_percent_of_the_mean_size": 14.2, "mean_absolute_difference_in_changes_between_members_as_percent_of_their_mean_size": 13.0}}}]}